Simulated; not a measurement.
{"property": "segregation of a dopant, solute or vacancy to a planar fault", "host": "InP", "host_structure": "zinc-blende", "fault": "intrinsic stacking fault on (1 1 1)", "guest": "Ge on a site of P, at a charge of −1", "series": ["Guests on sites of P at the intrinsic stacking fault on (1 1 1) in zinc-blende InP"], "definition": "A segregation energy is that of the cell with the guest at a site, less that with it at the reference, 13.3 Å from the fault's middle. A negative one means that the fault binds the guest. The cell has a uniform background of opposite charge, and no free carriers. The record is for this charge alone, which needn't be the stable one. The fault is polar: in r²SCAN an electron's potential energy steps by +0.033 eV across it, as the height rises towards the cation face. So a negative guest lies 0.033 eV higher anywhere above the fault, until free carriers screen the step. Its energies are shifted to count from the crystal on the other side, with the repeated cell's own field taken out. Every method takes r²SCAN's step, so they agree more than they otherwise would. ", "method": "r²SCAN in VASP 6.6.1, with plane waves and PAW, in a fixed periodic cell of 192 sites, in which the faults lie 27 Å apart and the guest 14.6 Å from its images. The learned potential PET-MAD, which knows no charge, relaxed 20 starts, with the guest or its neighbours pushed off each site. r²SCAN relaxed every atom, from each ideal site, shaken and without symmetry. It took the PAW files P, In and Ge_d, and our own optimiser moved the atoms. Any Bader charges are critic2's, on VASP's grid, and any moments are within the PAW spheres. The plane waves had a cutoff of 390 eV, with Gaussian smearing of 0.01 eV, and energies are taken to zero width. The k-mesh was 2×2×1, shifted off Γ. Each final structure was run with and without spin, unless it had closed shells and a gap of over 0.4 eV, and the lower state kept. HSE06 and PBEsol repeated the main sites as single points on r²SCAN's structures, at 390 and 390 eV. The structures were scaled by 0.998 for PBEsol, which brings the pure host to that functional's own volume. HSE06 began from r²SCAN's spin, at the one k-point (¼, ¼, ¼) and with a coarser grid for the orbitals, and its energies add r²SCAN's change from those to its own mesh and grid. There is no spin–orbit coupling, and no vibration or temperature. Neighbours are listed out to 3.14 Å, or to 1.22 times the nearest one's distance if that is more. The clean fault's and the perfect crystal's values are from smaller cells, with their own meshes and cutoffs. VASP's warning BRMIX is harmless where it comes from starting a charged cell with neutral atoms' densities.", "known_errors": "No segregation energy has been checked against a measurement. Wider or longer cells moved ten guests' energies by 0.003 eV (3%) on average, and at most by 0.019. A search with about three times the starts, and harder shakes, changed one of 32 cases drawn at random by over 0.01 eV: an interstitial H, by 0.08. None of those guests had a lone pair. Any checks and tests that are quoted were made in another program, our DFT code, on like cells. On 33 cases in semiconductors, the two programs' segregation energies differed on average by 0.005 eV (2%) in r²SCAN and 0.004 (2%) in HSE06, and at most by 0.04 of 1.5 eV.", "segregation_energy_on_the_site_nearest_the_fault's_middle_eV": {"r2SCAN": 0.028, "HSE06": 0.027, "PBEsol": 0.029}, "agreement": "The methods agree on the sign. They span 0.002, or 7% of their mean size.", "lowest_site_near_the_fault": {"height_ang": -3.87, "segregation_energy_eV": {"r2SCAN": 0.008, "HSE06": 0.005, "PBEsol": 0.009}}, "sites": [{"height_ang": -0.43, "segregation_energy_eV": {"r2SCAN": 0.028, "HSE06": 0.027, "PBEsol": 0.029}, "r2SCAN": {"without_the_guest": {"stacking": "hexagonal", "neighbours_ang": "3 In at 2.576, 1 In at 2.581"}, "neighbours_ang": "4 In at 2.566", "move_off_the_site_ang": 0.01, "bader_charge_e": -0.5, "gap_on_a_mesh_that_misses_the_band_edges_eV": 1.53}}, {"height_ang": 3.01, "segregation_energy_eV": {"r2SCAN": 0.036, "HSE06": 0.038, "PBEsol": 0.036}, "r2SCAN": {"without_the_guest": {"stacking": "hexagonal", "neighbours_ang": "3 In at 2.574, 1 In at 2.581"}, "neighbours_ang": "3 In at 2.563, 1 In at 2.572", "move_off_the_site_ang": 0.0, "bader_charge_e": -0.5, "gap_on_a_mesh_that_misses_the_band_edges_eV": 1.54}}, {"height_ang": -3.87, "segregation_energy_eV": {"r2SCAN": 0.008, "HSE06": 0.005, "PBEsol": 0.009}, "r2SCAN": {"without_the_guest": {"stacking": "cubic", "neighbours_ang": "4 In at 2.576"}, "neighbours_ang": "4 In at 2.564", "move_off_the_site_ang": 0.0, "bader_charge_e": -0.5, "gap_on_a_mesh_that_misses_the_band_edges_eV": 1.57}}, {"height_ang": -10.74, "segregation_energy_eV": {"r2SCAN": 0.0}, "r2SCAN": {"without_the_guest": {"stacking": "cubic", "neighbours_ang": "4 In at 2.575"}, "neighbours_ang": "4 In at 2.563", "move_off_the_site_ang": 0.0, "bader_charge_e": -0.5, "gap_on_a_mesh_that_misses_the_band_edges_eV": 1.63}}, {"height_ang": 13.31, "role": "the reference", "stands_at_eV": 0.032, "r2SCAN": {"without_the_guest": {"stacking": "cubic", "neighbours_ang": "4 In at 2.575"}, "neighbours_ang": "4 In at 2.563", "move_off_the_site_ang": 0.0, "bader_charge_e": -0.5, "gap_on_a_mesh_that_misses_the_band_edges_eV": 1.62}}], "clean_fault_r2SCAN": {"energy_mJ_per_m2": 17.8, "expansion_along_the_normal_ang": 0.016, "volume_for_each_site_ang3": 26.3}, "perfect_crystal_r2SCAN": {"space_group": "F-43m (216)", "unstrained_cell_to_which_the_indices_refer": {"a_ang": 5.946, "b_ang": 5.946, "c_ang": 5.946, "alpha": 90.0, "beta": 90.0, "gamma": 90.0}, "bulk_modulus_at_fixed_shape_and_sites_GPa": 70, "unstrained_gap_on_its_own_denser_mesh_eV": 0.94}, "structures_r2SCAN": {"about": "The atoms are those nearest the guest, in Å from it, with z along the fault's normal.", "cell_ang": [[12.614, -7.283, 0.0], [0.0, 14.566, 0.0], [0.0, 0.0, 27.482]], "at_a_height_of_-0.43_ang": ["Ge 0.000 0.000 0.000", "In 2.092 1.208 0.863", "In -0.002 -2.416 0.862", "In -2.093 1.207 0.862", "In -0.001 0.000 -2.569", "P 2.127 3.656 0.014", "P 4.229 0.015 0.013", "P 2.100 -3.670 0.013", "P -2.129 3.655 0.014", "P -2.103 -3.671 0.013", "P -4.231 0.015 0.013", "P 2.105 1.216 -3.470", "P -0.001 -2.432 -3.471", "P -2.108 1.216 -3.471", "P 2.118 1.224 3.463", "P -0.001 -2.446 3.463", "P -2.120 1.224 3.463", "In -0.001 0.001 4.271"], "at_the_reference": ["Ge 0.000 0.000 0.000", "In -2.093 -1.208 0.852", "In 0.000 2.417 0.853", "In 2.093 -1.207 0.854", "In 0.000 0.000 -2.564", "P 2.124 -3.655 0.010", "P -2.104 3.667 0.009", "P 2.103 3.669 0.009", "P 4.229 -0.012 0.009", "P -2.125 -3.656 0.009", "P -4.229 -0.012 0.009", "P 2.107 1.216 -3.462", "P 0.000 -2.433 -3.461", "P -2.107 1.216 -3.461", "P -2.126 -1.227 3.449", "P 0.000 2.454 3.449", "P 2.125 -1.226 3.449"]}, "run_times": ["r²SCAN relaxation of the perfect crystal, in VASP (2 atoms): 128 s on 16 vCPUs (AMD EPYC).", "r²SCAN relaxation of a fault, with single points of it and of the perfect crystal, in VASP, 2 runs (16 to 28 atoms): 157 to 460 s each on 32 vCPUs (AMD EPYC).", "a search of a guest's sites and forms on the learned potential PET-MAD (192 atoms): 63 s on 16 vCPUs (Intel Xeon).", "r²SCAN runs of the wide cell without a guest, in VASP, 2 runs (192 atoms): 802 to 2,124 s each on 32 vCPUs (AMD EPYC).", "r²SCAN relaxation and single point of a guest at one site, in VASP, 5 runs (192 atoms): 1,723 to 2,193 s each on 32 vCPUs (AMD EPYC).", "HSE06 single points on r²SCAN's structures, in VASP, 4 runs (192 atoms): 2,808 to 3,821 s each on 32 vCPUs (AMD EPYC, Intel Xeon).", "PBEsol search for the perfect crystal's volume, in VASP (2 atoms): 20 s on 16 vCPUs (AMD EPYC).", "PBEsol single points on r²SCAN's structures, in VASP, 4 runs (192 atoms): 211 to 333 s each on 32 vCPUs (AMD EPYC, Intel Xeon)."]}